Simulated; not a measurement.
{"material": "amorphous Si₅₆Y₄₄ oxynitride with 16% N", "family": "silicate, aluminate and oxynitride glasses", "design": {"Al": 0, "Mg": 0, "Sr": 0, "La": 0, "Y": 44, "Sc": 0, "Ta": 0, "Ti": 0, "nitrogen": 16}, "nominal_atomic_percent": {"Si": 21.15, "Y": 16.61, "O": 52.28, "N": 9.96}, "method": "One small cell of this glass, which a learned potential quenched from the melt. r²SCAN in the DFT code relaxed the atoms without spin, in a cell whose volume the potential had set, and HSE06 was run on the result. A gap lies between a cell's highest filled and lowest empty levels at Γ, so tail and defect states count. The formation energy is from the elements' crystals and O₂ and N₂ molecules, with no correction. The quench is many orders of magnitude faster than any real melt's, and the glass has no hydrogen or pores, so a deposited film may be denser or lighter. This composition may crystallise, unmix or lose nitrogen when it is really melted.", "check_against_measurements": "None of these values has been checked against measurements.", "atoms_in_the_cell": {"N": 8, "O": 43, "Si": 17, "Y": 14}, "shows_crystalline_order": false, "formation_energy_ev_per_atom": -3.021, "r2scan_gap_ev": 3.852, "hse06_gap_ev": 4.815, "relaxation": {"converged": true, "steps": 5, "energy_change_ev": -0.107, "largest_force_left_ev_per_angstrom": 0.049}, "structure_from_the_learned_potential": {"cubic_cell_side_angstrom": 10.291, "positions_angstrom": {"N": [[2.413, 2.125, 4.02], [6.841, 10.287, 9.364], [1.315, 8.895, 9.956], [9.365, 7.447, 0.907], [3.181, 4.963, 3.642], [3.091, 7.191, 5.427], [9.434, 9.245, 8.206], [9.234, 0.104, 0.455]], "O": [[4.562, 2.342, 2.511], [1.007, 9.003, 4.985], [7.702, 4.287, 4.385], [0.282, 6.564, 5.147], [4.789, 1.732, 10.19], [5.49, 6.01, 4.84], [2.043, 4.476, 1.275], [3.513, 3.993, 9.327], [7.951, 6.177, 5.935], [4.159, 9.313, 9.612], [8.303, 6.257, 9.014], [7.546, 6.855, 3.368], [8.831, 1.618, 8.429], [1.856, 4.111, 5.878], [6.033, 1.542, 6.649], [1.513, 6.826, 2.534], [5.922, 7.917, 8.404], [0.703, 5.934, 9.327], [6.069, 8.254, 0.847], [2.245, 1.706, 1.284], [4.466, 3.353, 5.372], [5.767, 5.231, 9.811], [7.219, 2.637, 0.008], [0.673, 9.264, 2.136], [4.263, 9.946, 5.978], [6.765, 9.173, 5.952], [9.103, 4.709, 0.477], [8.27, 9.51, 2.912], [3.82, 5.998, 7.916], [9.628, 3.877, 7.47], [6.729, 0.746, 1.617], [3.487, 2.036, 7.395], [6.125, 4.567, 2.12], [6.072, 0.691, 4.221], [1.357, 7.67, 7.328], [1.951, 10.028, 7.741], [0.301, 1.724, 6.329], [0.401, 4.418, 3.189], [8.854, 1.934, 2.502], [5.592, 3.852, 7.682], [3.648, 10.158, 2.643], [1.006, 2.535, 8.921], [4.36, 7.425, 2.94]], "Si": [[7.093, 5.818, 4.586], [6.315, 1.331, 0.065], [4.701, 4.892, 8.655], [0.839, 8.941, 8.33], [1.477, 7.575, 5.635], [10.239, 8.949, 0.681], [10.16, 2.311, 7.743], [8.588, 0.119, 9.131], [5.763, 8.937, 9.672], [2.934, 3.598, 4.733], [4.838, 2.639, 6.794], [8.399, 0.484, 1.909], [5.81, 0.165, 5.743], [4.003, 6.443, 4.223], [1.749, 5.24, 2.687], [9.615, 6.17, 10.074], [3.191, 1.455, 2.645]], "Y": [[0.263, 3.031, 1.361], [6.652, 2.711, 3.201], [9.835, 4.512, 5.271], [7.764, 4.055, 8.837], [7.101, 6.229, 1.167], [3.875, 8.171, 7.384], [1.818, 4.68, 8.077], [2.063, 0.588, 5.661], [2.692, 8.492, 1.591], [4.267, 3.949, 1.137], [7.837, 7.818, 7.331], [9.8, 7.861, 3.348], [5.961, 9.117, 3.003], [2.856, 1.09, 9.379]]}}, "structure_relaxed_by_dft": {"cubic_cell_side_angstrom": 10.291, "positions_angstrom": {"N": [[2.42, 2.105, 4.018], [6.85, 0.018, 9.331], [1.305, 8.859, 9.962], [9.37, 7.433, 0.926], [3.177, 4.958, 3.633], [3.081, 7.202, 5.41], [9.447, 9.248, 8.206], [9.237, 0.087, 0.453]], "O": [[4.568, 2.346, 2.517], [0.961, 8.96, 4.989], [7.676, 4.262, 4.424], [0.278, 6.512, 5.133], [4.809, 1.771, 10.199], [5.483, 6.009, 4.844], [2.018, 4.514, 1.272], [3.505, 3.988, 9.331], [7.926, 6.174, 5.962], [4.178, 9.364, 9.626], [8.314, 6.278, 9.013], [7.568, 6.801, 3.38], [8.844, 1.632, 8.439], [1.854, 4.102, 5.865], [6.038, 1.555, 6.64], [1.505, 6.835, 2.581], [5.907, 7.941, 8.392], [0.7, 5.935, 9.344], [6.093, 8.258, 0.821], [2.273, 1.723, 1.273], [4.463, 3.341, 5.363], [5.767, 5.234, 9.818], [7.254, 2.662, 10.27], [0.658, 9.272, 2.136], [4.277, 9.946, 6.002], [6.798, 9.209, 5.959], [9.091, 4.705, 0.462], [8.249, 9.53, 2.913], [3.833, 5.998, 7.923], [9.645, 3.876, 7.468], [6.732, 0.767, 1.591], [3.489, 2.036, 7.391], [6.102, 4.553, 2.133], [6.037, 0.693, 4.221], [1.329, 7.636, 7.318], [2.003, 9.967, 7.733], [0.341, 1.702, 6.392], [0.394, 4.415, 3.176], [8.863, 1.939, 2.487], [5.584, 3.86, 7.684], [3.658, 10.159, 2.635], [0.995, 2.543, 8.975], [4.36, 7.418, 2.929]], "Si": [[7.085, 5.8, 4.614], [6.34, 1.363, 0.036], [4.694, 4.88, 8.672], [0.849, 8.922, 8.332], [1.457, 7.537, 5.626], [10.23, 8.933, 0.68], [10.176, 2.322, 7.775], [8.602, 0.127, 9.123], [5.769, 8.959, 9.658], [2.934, 3.586, 4.72], [4.84, 2.643, 6.789], [8.401, 0.492, 1.903], [5.811, 0.174, 5.747], [3.997, 6.433, 4.215], [1.738, 5.249, 2.692], [9.607, 6.17, 10.084], [3.201, 1.456, 2.64]], "Y": [[0.29, 3.023, 1.316], [6.634, 2.713, 3.213], [9.861, 4.458, 5.252], [7.761, 4.089, 8.806], [7.09, 6.222, 1.197], [3.851, 8.189, 7.382], [1.824, 4.712, 8.085], [2.042, 0.55, 5.654], [2.671, 8.485, 1.599], [4.24, 3.945, 1.16], [7.837, 7.843, 7.328], [9.78, 7.862, 3.343], [5.931, 9.167, 2.959], [2.893, 1.099, 9.361]]}}, "run_times": ["a learned potential's quench at 7 K/ps in LAMMPS, 4 melts to a run, 4 runs (397 to 400 atoms): 4,588 to 5,356 s each on 4 vCPUs (AMD EPYC).", "a learned potential's quench of 6 small cells in LAMMPS (82 atoms): 295 s on 4 vCPUs (AMD EPYC).", "r²SCAN relaxation, 6 runs (77 to 82 atoms): 20 to 234 s each on 16 vCPUs (AMD EPYC, Intel Xeon).", "r²SCAN single point, 6 runs (77 to 82 atoms): 6 to 10 s each on 16 vCPUs (AMD EPYC).", "HSE06 single point, 6 runs (77 to 82 atoms): 14 to 24 s each on 16 vCPUs (AMD EPYC, Intel Xeon)."]}